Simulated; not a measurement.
{"material": "amorphous Si₇₃La₁₄Al₁₃ oxide", "family": "silicate, aluminate and oxynitride glasses", "design": {"Al": 13, "Mg": 0, "Sr": 0, "La": 14, "Y": 0, "Sc": 0, "Ta": 0, "Ti": 0, "nitrogen": 0}, "nominal_atomic_percent": {"Si": 25.48, "La": 4.89, "Al": 4.54, "O": 65.1}, "method": "One small cell of this glass, which a learned potential quenched from the melt. r²SCAN in the DFT code relaxed the atoms without spin, in a cell whose volume the potential had set, and HSE06 was run on the result. A gap lies between a cell's highest filled and lowest empty levels at Γ, so tail and defect states count. The formation energy is from the elements' crystals and O₂ and N₂ molecules, with no correction. The quench is many orders of magnitude faster than any real melt's, and the glass has no hydrogen or pores, so a deposited film may be denser or lighter. This composition may crystallise or unmix when it is really melted.", "check_against_measurements": "None of these values has been checked against measurements.", "atoms_in_the_cell": {"Al": 4, "La": 4, "O": 52, "Si": 20}, "shows_crystalline_order": false, "formation_energy_ev_per_atom": -3.074, "r2scan_gap_ev": 4.622, "hse06_gap_ev": 5.897, "relaxation": {"converged": true, "steps": 7, "energy_change_ev": -0.121, "largest_force_left_ev_per_angstrom": 0.027}, "structure_from_the_learned_potential": {"cubic_cell_side_angstrom": 10.571, "positions_angstrom": {"Al": [[0.975, 3.93, 4.379], [1.845, 5.047, 0.122], [9.151, 8.398, 7.69], [4.301, 2.74, 6.334]], "La": [[6.529, 6.136, 5.682], [5.006, 10.405, 7.895], [6.125, 8.92, 1.819], [0.735, 3.982, 7.763]], "O": [[1.889, 4.969, 5.523], [4.52, 4.223, 5.452], [4.746, 2.172, 3.404], [6.399, 2.977, 1.458], [6.719, 8.216, 4.103], [7.305, 3.366, 9.006], [6.708, 5.311, 0.005], [2.834, 1.875, 1.575], [0.157, 4.956, 0.512], [8.314, 8.85, 9.128], [10.292, 3.676, 5.588], [8.745, 2.148, 4.166], [1.146, 8.4, 9.791], [2.251, 2.812, 4.056], [9.699, 0.407, 2.449], [1.73, 5.917, 9.147], [6.472, 5.616, 7.86], [10.117, 9.804, 7.412], [2.193, 3.505, 9.902], [10.11, 6.976, 8.104], [0.484, 0.298, 0.138], [3.291, 9.131, 5.641], [9.796, 2.56, 0.975], [1.29, 0.313, 5.835], [3.947, 6.622, 6.019], [4.78, 4.174, 9.367], [5.709, 5.341, 2.379], [5.057, 0.645, 1.384], [3.198, 5.379, 1.111], [4.469, 7.585, 1.864], [8.557, 10.064, 4.596], [2.965, 10.115, 0.188], [1.898, 10.499, 8.419], [8.37, 4.643, 1.861], [8.347, 2.494, 6.744], [4.047, 1.672, 9.713], [3.132, 3.158, 7.595], [7.04, 0.724, 2.855], [0.11, 4.213, 2.962], [3.484, 5.841, 3.619], [1.819, 7.665, 7.224], [6.332, 10.005, 6.101], [8.12, 8.044, 6.292], [6.152, 9.771, 10.152], [8.442, 0.371, 0.248], [5.737, 2.271, 7.217], [3.79, 1.102, 5.996], [7.77, 4.446, 5.046], [2.887, 0.295, 3.682], [4.265, 8.318, 7.985], [7.374, 0.762, 8.49], [0.295, 1.844, 7.8]], "Si": [[6.317, 4.684, 9.134], [1.56, 9.955, 9.922], [7.63, 10.179, 9.647], [8.558, 0.697, 3.552], [2.775, 0.058, 5.287], [9.901, 4.102, 1.581], [5.869, 1.743, 2.323], [9.798, 0.956, 0.913], [8.744, 3.232, 5.352], [0.661, 0.359, 7.353], [3.671, 0.941, 0.558], [7.39, 9.142, 5.285], [3.325, 7.942, 6.766], [4.188, 6.038, 2.171], [7.224, 2.253, 7.844], [3.398, 5.351, 5.134], [3.564, 3.166, 9.159], [1.043, 7.272, 8.602], [6.818, 4.574, 1.442], [3.133, 1.833, 3.185]]}}, "structure_relaxed_by_dft": {"cubic_cell_side_angstrom": 10.571, "positions_angstrom": {"Al": [[0.973, 3.952, 4.395], [1.854, 5.055, 0.114], [9.159, 8.394, 7.688], [4.312, 2.75, 6.333]], "La": [[6.54, 6.171, 5.711], [4.991, 10.366, 7.882], [6.144, 8.871, 1.787], [0.732, 3.958, 7.8]], "O": [[1.882, 4.984, 5.537], [4.524, 4.257, 5.488], [4.721, 2.187, 3.38], [6.421, 2.945, 1.465], [6.804, 8.252, 4.042], [7.359, 3.352, 8.958], [6.735, 5.26, 10.567], [2.812, 1.853, 1.579], [0.154, 4.925, 0.476], [8.357, 8.89, 9.137], [10.305, 3.633, 5.603], [8.739, 2.226, 4.069], [1.137, 8.4, 9.788], [2.249, 2.834, 4.041], [9.622, 0.343, 2.456], [1.731, 5.924, 9.147], [6.54, 5.629, 7.873], [10.124, 9.8, 7.384], [2.213, 3.518, 9.892], [10.1, 6.967, 8.13], [0.454, 0.248, 0.177], [3.258, 9.19, 5.722], [9.848, 2.536, 1.044], [1.298, 0.436, 5.882], [3.929, 6.67, 5.972], [4.815, 4.161, 9.306], [5.734, 5.315, 2.361], [5.041, 0.624, 1.392], [3.227, 5.351, 1.098], [4.485, 7.556, 1.88], [8.532, 10.18, 4.712], [2.961, 10.112, 0.176], [1.866, 10.53, 8.441], [8.387, 4.623, 1.861], [8.308, 2.439, 6.648], [4.06, 1.684, 9.736], [3.114, 3.109, 7.596], [6.998, 0.715, 2.904], [0.138, 4.277, 2.965], [3.49, 5.786, 3.603], [1.793, 7.67, 7.23], [6.263, 9.881, 6.11], [8.132, 8.042, 6.281], [6.168, 9.765, 10.112], [8.408, 0.444, 0.226], [5.736, 2.288, 7.213], [3.828, 1.12, 5.961], [7.827, 4.514, 5.052], [2.842, 0.303, 3.699], [4.261, 8.276, 7.995], [7.372, 0.739, 8.422], [0.199, 1.846, 7.882]], "Si": [[6.36, 4.659, 9.107], [1.547, 9.947, 9.929], [7.637, 10.21, 9.619], [8.527, 0.726, 3.58], [2.761, 0.098, 5.311], [9.923, 4.093, 1.595], [5.854, 1.72, 2.325], [9.775, 0.933, 0.94], [8.747, 3.255, 5.323], [0.631, 0.387, 7.377], [3.663, 0.934, 0.557], [7.399, 9.142, 5.282], [3.305, 7.947, 6.784], [4.21, 6.0, 2.167], [7.229, 2.232, 7.8], [3.394, 5.367, 5.141], [3.584, 3.16, 9.149], [1.033, 7.27, 8.607], [6.838, 4.537, 1.44], [3.109, 1.831, 3.188]]}}, "run_times": ["a learned potential's quench at 7 K/ps in LAMMPS, 4 melts to a run, 4 runs (401 atoms): 4,134 to 4,188 s each on 4 vCPUs (AMD EPYC).", "a learned potential's quench of 6 small cells in LAMMPS (80 atoms): 247 s on 4 vCPUs (AMD EPYC).", "r²SCAN relaxation, 6 runs (78 to 83 atoms): 33 to 47 s each on 16 vCPUs (AMD EPYC, Intel Xeon).", "r²SCAN single point, 6 runs (78 to 83 atoms): 6 to 10 s each on 16 vCPUs (AMD EPYC, Intel Xeon).", "HSE06 single point, 6 runs (78 to 83 atoms): 12 to 26 s each on 16 vCPUs (AMD EPYC, Intel Xeon)."]}